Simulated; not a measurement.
{"material": "Pbcm TlF(100) on Pbcn Rh₂O₃(100)", "family": "junctions of semiconductors and insulators", "design": {"substrate": "Rh2O3", "film": "TlF", "fit": 1}, "method": "One abrupt interface between two stoichiometric slabs in vacuum, at 0 K, with the film strained to the substrate. Indices are on the axes of each space group's standard setting. Each crystal was relaxed beforehand in r²SCAN+rVV10 in VASP. The learned potential PET-MAD ranked its faces and endings, and with D3 chose the arrangement, and but for magnetic metals and some other magnets set the film's thinning and inner displacements and each slab's far face, which DFT holds as they are. r²SCAN+rVV10 in our DFT code (PAW, 480 eV, dipole correction) relaxed up to 6 Å on each side of the interface, and the same atoms of each slab alone, for up to three pairs of endings. The values are those of the pair with the highest work of separation less the cost of its two cuts, which is the potential's less what the bare slabs gain in DFT. Band edges are those of the unstrained bulk crystals in HSE06, plus any spin–orbit shift from r²SCAN in VASP, lined up by the atoms' potentials in each slab's middle, and followed to the interface along any field there.", "check_against_measurements": {"summary": "The valence offsets were compared with published measurements on 103 pairs, whatever face was measured, and the conduction offsets on 40, many of them derived from measured gaps. They were 0.91 and 0.93 eV off (root mean square). Half of the valence offsets were within 0.38 eV, but 19 missed by over 1 eV, and the worst by 3.9 eV. Sorted afterwards, those with a face that is said to be made neutral by a partly filled plane, or with a warning of a field, did no better than predicting no change, and those with a gap of over 6 eV were about 1.2 eV off. The work and the dipole are unchecked. About a fifth of the library was added after this comparison: most of its magnets, ordered alloys and semimetals, every crystal of over 24 atoms, and those with Pr, Nd or a noble gas.", "properties": {"valence offset": {"bar": "missed, with a mean error in a change of 0.92 eV, against a bar of 0.35 and 1.76 for predicting no change", "least_change_taken_as_resolved": "0.95 eV"}, "conduction offset": {"bar": "missed, with a mean error in a change of 0.70 eV, against a bar of 0.35 and 1.42 for predicting no change", "least_change_taken_as_resolved": "0.95 eV"}}}, "warnings": ["Nothing tests how far the two crystals would react in time, or whether this interface could be grown. Other faces, endings or oxygen contents can give very different values."], "caution": "Some of these results are doubtful; see the notes after them.", "substrate": {"formula": "Rh2O3", "space_group": "Pbcn", "lattice_lengths_A": [7.244, 5.177, 5.38], "face": "(100)", "cells_in_the_ending": 1, "outer_planes_before_relaxing": "O₂, Rh₂ at 0.3 Å, O₂ at 1.1 Å, Rh₂ at 1.9 Å", "on_the_relaxed_bare_face": "each element's outermost atom lies at a depth of 0.0 Å for O and 0.3 Å for Rh", "hse06_gap_eV": 2.56, "r2scan_rvv10_gap_without_spin_orbit_coupling_eV": 0.99, "spin_orbit_coupling_included": true, "bare_ionisation_energy_eV": 6.06, "bare_electron_affinity_eV": 3.5}, "film": {"formula": "TlF", "space_group": "Pbcm", "lattice_lengths_A": [6.046, 5.356, 5.044], "face": "(100)", "cells_in_the_ending": 1, "outer_planes_before_relaxing": "Tl₂, F₂ at 0.8 Å, F₂ at 2.4 Å", "on_the_relaxed_bare_face": "each element's outermost atom lies at a depth of 0.0 Å for Tl and 0.7 Å for F", "note": "The lattice lengths are the unstrained crystal's, and the bare levels the strained film's.", "hse06_gap_eV": 3.49, "r2scan_rvv10_gap_without_spin_orbit_coupling_eV": 3.12, "spin_orbit_coupling_included": true, "bare_ionisation_energy_eV": 6.09, "bare_electron_affinity_eV": 2.59}, "fit": "1 cell of TlF(100) on 1 of Rh₂O₃(100), with [001] along [010], in 27.9 Å² and 94 atoms; the film is strained by +2.6% and +0.5% in the plane and −1.0% along its normal", "values": {"valence_offset_eV": -1.42, "conduction_offset_eV": -0.49, "work_of_separation_J_per_m2": 1.21, "shortest_distance_across_A": 2.07, "interface_dipole_eV": -1.4, "alignment": "staggered (type II), with the lower conduction edge in TlF and the higher valence edge in Rh₂O₃"}, "standard_errors": {}, "definitions": {"valence_offset_eV": "The film's valence edge less the substrate's.", "conduction_offset_eV": "The film's conduction edge less the substrate's.", "work_of_separation_J_per_m2": "The energy to part the interface into two relaxed slabs, with the film still strained.", "shortest_distance_across_A": "The shortest distance between an atom of the substrate and one of the film.", "interface_dipole_eV": "How far joining raises the film's levels against the substrate's, from where a common vacuum level puts them."}, "search": ["the learned potential PET-MAD, with D3's dispersion, relaxed 32 placings, and has a work of separation of 1.16 J/m² for this one", "Rh₂O₃ ends, before relaxing and in one cell of its face, in O₂, Rh₂ at 0.3 Å, O₂ at 1.1 Å, Rh₂ at 1.9 Å", "TlF ends, before relaxing and in one cell of its face, in Tl₂, F₂ at 0.8 Å, F₂ at 2.4 Å"], "other_endings": [], "bonding": "shortest distance across 2.07 Å (F–Rh, the film's atom first); contacts within 1.17 times their covalent radii and 0.7 Å of both atoms' shortest: F–Rh 3.6 per nm² at 2.07 Å, Tl–Rh 3.6 per nm² at 2.69 Å", "structure": {"cell_A": [[5.177, 0.0, 0.0], [0.0, 5.38, 0.0], [0.0, 0.0, 56.0]], "symbols": "O O Rh Rh O O Rh Rh O O O O Rh Rh O O Rh Rh O O O O Rh Rh O O Rh Rh O O O O Rh Rh O O Rh Rh O O O O Rh Rh O O Rh Rh O O O O Rh Rh O O Rh Rh O O O O Rh Rh O O Rh Rh O O Tl Tl F F F F Tl Tl Tl Tl F F F F Tl Tl Tl Tl F F F F Tl Tl", "substrate_atoms": 70, "positions_from_the_learned_potential_A": [[0.54, 2.04, 7.37], [4.63, 4.73, 7.36], [1.22, 0.2, 7.7], [3.96, 2.89, 7.7], [2.32, 4.04, 8.37], [2.85, 1.35, 8.37], [3.86, 5.21, 9.18], [1.31, 2.52, 9.19], [4.62, 3.27, 9.54], [0.55, 0.58, 9.54], [3.13, 0.61, 10.97], [2.04, 3.3, 10.97], [3.87, 2.52, 11.3], [1.3, 5.21, 11.3], [0.26, 1.34, 12.07], [4.92, 4.03, 12.07], [1.3, 2.85, 12.84], [3.88, 0.16, 12.84], [2.04, 4.77, 13.16], [3.14, 2.08, 13.16], [0.55, 2.08, 14.59], [4.63, 4.77, 14.59], [1.29, 0.16, 14.92], [3.88, 2.85, 14.92], [2.33, 4.04, 15.69], [2.85, 1.34, 15.69], [3.88, 5.22, 16.46], [1.29, 2.53, 16.46], [4.63, 3.3, 16.79], [0.55, 0.61, 16.79], [3.14, 0.61, 18.22], [2.04, 3.3, 18.22], [3.88, 2.53, 18.54], [1.3, 5.22, 18.54], [0.26, 1.34, 19.31], [4.92, 4.04, 19.31], [1.3, 2.85, 20.08], [3.88, 0.16, 20.08], [2.04, 4.77, 20.41], [3.14, 2.08, 20.41], [0.55, 2.08, 21.84], [4.63, 4.77, 21.84], [1.29, 0.16, 22.16], [3.88, 2.85, 22.16], [2.33, 4.04, 22.93], [2.85, 1.34, 22.93], [3.88, 5.22, 23.71], [1.29, 2.53, 23.71], [4.63, 3.3, 24.03], [0.55, 0.61, 24.03], [3.14, 0.61, 25.46], [2.04, 3.3, 25.46], [3.88, 2.53, 25.78], [1.3, 5.22, 25.78], [0.26, 1.34, 26.56], [4.92, 4.04, 26.56], [1.3, 2.86, 27.32], [3.88, 0.17, 27.33], [2.04, 4.77, 27.66], [3.14, 2.07, 27.65], [0.56, 2.1, 29.08], [4.63, 4.79, 29.08], [1.29, 0.16, 29.43], [3.88, 2.84, 29.43], [2.32, 4.02, 30.23], [2.84, 1.32, 30.23], [3.9, 5.16, 30.95], [1.25, 2.47, 30.92], [4.64, 3.31, 31.26], [0.53, 0.62, 31.28], [2.84, 2.53, 48.64], [0.25, 5.12, 48.63], [2.84, 0.1, 47.92], [0.26, 2.17, 47.92], [0.24, 4.85, 46.22], [2.83, 2.79, 46.22], [0.24, 2.42, 45.51], [2.83, 5.22, 45.5], [2.84, 2.53, 42.62], [0.25, 5.1, 42.62], [2.83, 0.12, 41.9], [0.25, 2.14, 41.9], [0.25, 4.83, 40.2], [2.83, 2.81, 40.2], [0.25, 2.41, 39.49], [2.84, 5.22, 39.48], [2.86, 2.38, 36.72], [0.24, 5.1, 36.54], [2.72, 0.11, 35.74], [0.53, 2.27, 36.1], [0.24, 5.0, 34.13], [1.77, 2.64, 32.9], [4.48, 2.47, 33.69], [2.25, 5.24, 33.11]], "relaxed_positions_A": [[0.54, 2.04, 7.37], [4.63, 4.73, 7.36], [1.22, 0.2, 7.7], [3.96, 2.89, 7.7], [2.32, 4.04, 8.37], [2.85, 1.35, 8.37], [3.86, 5.21, 9.18], [1.31, 2.52, 9.19], [4.62, 3.27, 9.54], [0.55, 0.58, 9.54], [3.13, 0.61, 10.97], [2.04, 3.3, 10.97], [3.87, 2.52, 11.3], [1.3, 5.21, 11.3], [0.26, 1.34, 12.07], [4.92, 4.03, 12.07], [1.3, 2.85, 12.84], [3.88, 0.16, 12.84], [2.04, 4.77, 13.16], [3.14, 2.08, 13.16], [0.55, 2.08, 14.59], [4.63, 4.77, 14.59], [1.29, 0.16, 14.92], [3.88, 2.85, 14.92], [2.33, 4.04, 15.69], [2.85, 1.34, 15.69], [3.88, 5.22, 16.46], [1.29, 2.53, 16.46], [4.63, 3.3, 16.79], [0.55, 0.61, 16.79], [3.14, 0.61, 18.22], [2.04, 3.3, 18.22], [3.88, 2.53, 18.54], [1.3, 5.22, 18.54], [0.26, 1.34, 19.31], [4.92, 4.04, 19.31], [1.3, 2.85, 20.08], [3.88, 0.16, 20.08], [2.04, 4.77, 20.41], [3.14, 2.08, 20.41], [0.55, 2.08, 21.84], [4.63, 4.77, 21.84], [1.29, 0.16, 22.16], [3.88, 2.85, 22.16], [2.33, 4.04, 22.93], [2.85, 1.34, 22.93], [3.88, 5.22, 23.71], [1.29, 2.53, 23.71], [4.63, 3.3, 24.03], [0.55, 0.61, 24.03], [3.14, 0.61, 25.46], [2.04, 3.3, 25.46], [3.88, 2.53, 25.78], [1.3, 5.22, 25.78], [0.26, 1.35, 26.55], [4.91, 4.04, 26.55], [1.3, 2.86, 27.32], [3.88, 0.17, 27.33], [2.04, 4.77, 27.65], [3.13, 2.08, 27.65], [0.55, 2.1, 29.06], [4.62, 4.79, 29.07], [1.29, 0.16, 29.41], [3.87, 2.84, 29.41], [2.31, 4.01, 30.2], [2.84, 1.32, 30.21], [3.89, 5.15, 30.94], [1.25, 2.47, 30.9], [4.64, 3.32, 31.25], [0.52, 0.63, 31.27], [2.81, 2.53, 48.52], [0.22, 5.13, 48.52], [2.81, 0.1, 47.81], [0.23, 2.18, 47.81], [0.21, 4.86, 46.1], [2.8, 2.8, 46.1], [0.22, 2.43, 45.39], [2.8, 5.22, 45.39], [2.81, 2.54, 42.5], [0.22, 5.11, 42.5], [2.8, 0.12, 41.78], [0.22, 2.14, 41.79], [0.22, 4.84, 40.09], [2.81, 2.81, 40.08], [0.22, 2.42, 39.37], [2.81, 5.23, 39.36], [2.87, 2.42, 36.59], [0.25, 5.11, 36.49], [2.73, 0.11, 35.67], [0.53, 2.21, 36.05], [0.28, 4.99, 34.1], [1.77, 2.66, 32.89], [4.49, 2.46, 33.62], [2.27, 5.25, 33.09]], "largest_force_eV_per_A": 0.052}, "notes_on_the_results": {"warnings": ["The joined cell has rearranged, moving an atom of F in TlF by 1.6 Å, and another search could end elsewhere."]}, "run_times": ["structure search with the learned potential PET-MAD and D3 (94 atoms): 103 s on 16 vCPUs (AMD EPYC).", "r²SCAN+rVV10 potentials and edges of a bulk crystal in our DFT code, 2 runs (8 to 20 atoms): 4 to 10 s each on 16 vCPUs (AMD EPYC).", "HSE06 band edges of a bulk crystal in our DFT code (20 atoms): 6 s on 60 vCPUs (AMD EPYC).", "HSE06 band edges of a bulk crystal in our DFT code (8 atoms): 8 s on 16 vCPUs (AMD EPYC).", "r²SCAN+rVV10 relaxation of a slab in our DFT code, 3 runs (24 to 94 atoms): 18 to 207 s each on 16 vCPUs (Intel Xeon).", "r²SCAN+rVV10 single point of a slab in our DFT code, 3 runs (24 to 94 atoms): 35 to 149 s each on 16 vCPUs (Intel Xeon)."]}